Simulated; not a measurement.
{"formula": "MgSb2F12", "space_group": "C2", "property": "phonon spectrum", "method": {"name": "harmonic phonons by finite displacements in r²SCAN+rVV10", "program": "The DFT code for the forces and phonopy 4.13 for the dynamical matrices, with our own scripts for the force constants, their interpolation and the sums", "known_error": "In our tests of r²SCAN on insulators without moments, the highest optical frequency at Γ, without any longitudinal shift, was typically 1.3% from the measured one (91 crystals) and the entropy at 298 K 1.2% (62), with nine in ten within about 6 and 4%, but one soft polar mode was 30% too low. Those tests had phonopy's usual interpolation, and not this one, which hasn't been tested against measurement. It's least sure for the softest sound waves, which it can make too stiff or too soft, and so for the displacements, above all in layers, chains or molecules."}, "notes": ["The force constants are from frozen waves at 6 distinct wavevectors, on a superlattice that is at least 9 Å across.", "The LO–TO splitting is from Born charges and ε∞ found by perturbation theory with r²SCAN.", "The optical frequencies at Γ are without the shift of the longitudinal modes.", "The sums over the modes are given whether or not the crystal survives to each temperature, and leave out anharmonicity and thermal expansion.", "An instability between the calculated wavevectors could be missed, as could a weak one to a uniform strain.", "The Debye temperature is that of a Debye spectrum with the same mean frequency, and can lie far from the usual one, which rests on the sound waves.", "Wavevectors q are in the reciprocal axes of the conventional cell. After ≡ comes the shortest equivalent one.", "The values leave out spin–orbit coupling.", "The remaining notes are on the crystal's structure and ground state.", "The gap of a halide in r²SCAN+rVV10 is typically 25 to 35% too narrow, by our tests."], "caution": "Some of these results are doubtful; see the notes after them.", "values": {"has_imaginary_modes": false, "highest_frequency_cm-1": 733, "optical_frequencies_at_gamma_cm-1": [66, 70, 108, 113, 117, 138, 140, 152, 168, 178, 189, 197, 204, 216, 232, 238, 241, 251, 255, 265, 278, 279, 293, 297, 307, 308, 334, 368, 368, 397, 495, 495, 516, 516, 589, 624, 684, 685, 695, 696, 696, 716], "highest_longitudinal_frequency_at_gamma_cm-1": 733, "frequencies_at_zone_boundary_cm-1": {"q = (0, 0, 1/2)": [20, 27, 48, 60, 61, 94, 116, 119, 137, 142, 154, 167, 179, 184, 198, 207, 220, 238, 241, 251, 254, 262, 278, 279, 290, 290, 304, 307, 308, 334, 368, 368, 403, 495, 495, 516, 516, 624, 641, 685, 686, 695, 696, 715, 717], "q = (1, 0, 0) ≡ (0, 1, 0)": [62, 74, 83, 89, 96, 104, 108, 117, 132, 134, 136, 140, 185, 185, 200, 211, 215, 220, 232, 238, 258, 258, 269, 276, 289, 292, 297, 316, 316, 332, 380, 381, 414, 504, 507, 515, 564, 574, 594, 684, 688, 698, 700, 707, 729], "q = (1/2, 1/2, 0)": [62, 76, 86, 90, 93, 103, 107, 115, 131, 133, 136, 147, 181, 189, 203, 203, 213, 219, 234, 241, 256, 260, 268, 274, 291, 292, 297, 315, 317, 332, 378, 383, 413, 505, 507, 514, 564, 576, 592, 689, 692, 696, 700, 710, 721], "q = (1/2, 1/2, 1/2)": [66, 76, 83, 86, 89, 106, 114, 118, 126, 132, 138, 142, 182, 190, 201, 204, 215, 216, 232, 240, 257, 264, 267, 278, 292, 292, 295, 315, 316, 332, 378, 383, 413, 505, 507, 514, 563, 580, 589, 690, 692, 696, 699, 714, 717], "q = (1, 0, 1/2) ≡ (0, 1, 1/2)": [69, 78, 81, 86, 92, 104, 113, 114, 127, 129, 142, 143, 182, 192, 198, 205, 209, 223, 236, 236, 258, 264, 265, 277, 291, 292, 294, 314, 319, 331, 380, 382, 414, 505, 506, 515, 561, 582, 589, 686, 687, 697, 700, 711, 725]}, "dispersion_cm-1": {"(ζ, 0, 0)": {"ζ = 0": [0, 0, 0, 66, 70, 108, 115, 117, 139, 140, 153, 168, 179, 189, 198, 204, 216, 232, 238, 241, 255, 265, 273, 279, 293, 295, 297, 308, 313, 334, 368, 389, 397, 495, 501, 516, 536, 591, 624, 685, 692, 695, 696, 716, 726], "ζ = 1/2*": [69, 75, 84, 89, 94, 95, 111, 121, 125, 133, 135, 144, 187, 188, 191, 211, 216, 220, 241, 247, 254, 258, 264, 266, 275, 295, 306, 314, 326, 332, 376, 384, 410, 499, 509, 519, 561, 576, 593, 689, 694, 700, 701, 708, 717], "ζ = 1": [62, 74, 83, 89, 96, 104, 108, 117, 132, 134, 136, 140, 185, 185, 200, 211, 215, 220, 232, 238, 258, 258, 269, 276, 289, 292, 297, 316, 316, 332, 380, 381, 414, 504, 507, 515, 564, 574, 594, 684, 688, 698, 700, 707, 729]}, "(0, ζ, 0)": {"ζ = 0": [0, 0, 0, 66, 71, 108, 113, 120, 138, 141, 152, 168, 178, 189, 197, 206, 216, 232, 238, 241, 251, 265, 275, 278, 293, 294, 298, 307, 314, 334, 367, 391, 397, 495, 502, 516, 538, 589, 624, 683, 685, 695, 696, 716, 733], "ζ = 1/2*": [38, 46, 67, 80, 86, 100, 112, 126, 132, 141, 142, 148, 183, 192, 201, 208, 213, 226, 228, 242, 258, 258, 272, 273, 288, 291, 301, 315, 317, 335, 369, 392, 403, 499, 504, 515, 550, 582, 612, 684, 687, 697, 701, 706, 731], "ζ = 1": [62, 74, 83, 89, 96, 104, 108, 117, 132, 134, 136, 140, 185, 185, 200, 211, 215, 220, 232, 238, 258, 258, 269, 276, 289, 292, 297, 316, 316, 332, 380, 381, 414, 504, 507, 515, 564, 574, 594, 684, 688, 698, 700, 707, 729]}, "(0, 0, ζ)": {"ζ = 0": [0, 0, 0, 66, 70, 108, 114, 117, 138, 140, 154, 168, 178, 189, 198, 204, 219, 238, 241, 251, 255, 265, 276, 279, 279, 297, 305, 307, 308, 334, 368, 368, 403, 495, 495, 516, 516, 624, 641, 685, 685, 695, 696, 716, 716], "ζ = 1/4*": [14, 18, 31, 63, 66, 102, 114, 119, 137, 141, 154, 167, 181, 183, 201, 203, 219, 239, 240, 253, 253, 263, 278, 279, 282, 295, 304, 307, 308, 334, 368, 368, 403, 495, 495, 516, 516, 624, 641, 685, 685, 695, 696, 715, 717], "ζ = 1/2": [20, 27, 48, 60, 61, 94, 116, 119, 137, 142, 154, 167, 179, 184, 198, 207, 220, 238, 241, 251, 254, 262, 278, 279, 290, 290, 304, 307, 308, 334, 368, 368, 403, 495, 495, 516, 516, 624, 641, 685, 686, 695, 696, 715, 717]}}, "density_of_states": {"bin_width_cm-1": 40, "percent_of_modes": [1, 5, 10, 10, 6, 10, 12, 9, 4, 5, 2, 0, 6, 2, 4, 1, 0, 12, 1]}, "mean_frequency_cm-1": 322, "mean_frequency_by_element_cm-1": {"Mg": 326, "Sb": 244, "F": 334}, "debye_temperature_of_the_mean_frequency_K": 617, "widest_gap_cm-1": 81, "branch_groups": [{"branches": 12, "range_cm-1": [0, 168], "kinetic_energy_percent": {"F": 70, "Sb": 28}}, {"branches": 18, "range_cm-1": [178, 335], "kinetic_energy_percent": {"F": 88}}, {"branches": 3, "range_cm-1": [367, 414], "kinetic_energy_percent": {"Mg": 56, "F": 37}}, {"branches": 6, "range_cm-1": [495, 641], "kinetic_energy_percent": {"F": 94}}, {"branches": 6, "range_cm-1": [683, 733], "kinetic_energy_percent": {"F": 85, "Sb": 15}}], "zero_point_energy_meV_per_atom": 59.8, "vibrational_free_energy_meV_per_atom": {"50 K": 60, "100 K": 57, "200 K": 46, "298 K": 26, "600 K": -71, "1000 K": -255}, "vibrational_entropy_J_per_K_mol_atoms": {"50 K": 1.9, "100 K": 6.4, "200 K": 15.4, "298 K": 22.7, "600 K": 38.0, "1000 K": 50.2}, "isochoric_heat_capacity_J_per_K_mol_atoms": {"50 K": 3.9, "100 K": 9.5, "200 K": 16.4, "298 K": 19.8, "600 K": 23.4, "1000 K": 24.3}, "isochoric_specific_heat_at_298_K_J_per_g_K": 0.601, "mean_on_site_force_constant_N_per_m": {"Mg": 169, "Sb": 802, "F": 171}, "rms_displacement_along_one_axis_at_298_K_Å": {"Mg": 0.097, "Sb": 0.091, "F": 0.122}, "rms_displacement_along_one_axis_at_0_K_Å": {"Mg": 0.052, "Sb": 0.035, "F": 0.064}, "rms_displacement_by_axis_at_298_K_Å": {"Mg": {"a": 0.097, "b": 0.098, "c": 0.097}, "Sb": {"a": 0.09, "b": 0.093, "c": 0.089}, "F": {"a": 0.12, "b": 0.122, "c": 0.122}}}, "structure": {"cell": {"a": 4.894, "b": 8.456, "c": 9.285, "beta": 100.61}, "sites": [["Mg", "2a", 0, 0, 0], ["Sb", "4c", 0.0932, 0.6668, 0.2653], ["F", "4c", 0.0931, 0.8254, 0.8723], ["F", "4c", 0.1255, 0.5188, 0.872], ["F", "4c", 0.1487, 0.1558, 0.8724], ["F", "4c", 0.1986, 0.6712, 0.6326], ["F", "4c", 0.202, 0.3289, 0.6339], ["F", "4c", 0.2149, 0.0009, 0.6329]], "relaxed_in": "r²SCAN+rVV10", "starting_structure": "a guess, made by putting other elements into another crystal's structure, and relaxing or resizing it with learned potentials"}, "ground_state": {"method": "r²SCAN+rVV10", "program": "dft", "energy_above_hull_meV_per_atom": 9, "magnetic_order": "none"}, "notes_on_the_results": {"notes": ["For the interpolation, each force constant, apart from the dipoles' part, which is summed by Ewald's method, is shared among its pair's periodic images, with weights that fall as the seventh power of their distance, and the shares are then adjusted to meet Born and Huang's conditions of rotational invariance and zero stress. That leaves the modes at the superlattice's own wavevectors as they were calculated.", "The zone's boundary is listed only where a wave doubles the cell. The softest mode there has 49% of its kinetic energy on Sb and 45% on F, and moves the atoms mostly along b.", "The displacements are rough, since they rest on long waves that slide layers, chains or molecules past one another.", "The dispersion's lines are in the reciprocal axes of the conventional cell, and run from Γ up to the wave that doubles the primitive cell. A point with * is interpolated, which is least sure for the lowest branches, and can make a real mode imaginary, or an imaginary one real. At ζ = 0 the longitudinal modes have their shift for that direction. On a superlattice under 10 Å across, a low mode with * can be off by half or more, as one was in our test of HfVGe.", "The remaining notes are on the crystal's structure and ground state.", "The crystal's relaxation began in space group P1 with 15 atoms in the primitive cell, and ended within 0.03 Å of the higher symmetry of space group C2.", "The crystal lies 9 meV per atom above another structure of this formula, one built by analogy with a form of MnSb₂F₁₂, in space group P-1."]}, "run_times": {"this_property": ["r²SCAN+rVV10 single point, 47 runs (15 atoms, 64 k-points): 20 to 45 s each on 4 vCPUs (Intel Xeon), summing to 19 min.", "r²SCAN+rVV10 single point, 163 runs (30 atoms, 32 k-points): 7 to 28 s each on 16 vCPUs, summing to 30 min.", "r²SCAN DFPT permittivity and Born charges with their ground state (15 atoms, 60 k-points, further k-points of its own for the field's response): 9 s on 16 vCPUs (AMD EPYC).", "phonopy, phonon spectrum and thermal properties from given force constants (15 atoms): 5 s on 4 vCPUs (AMD EPYC).", "phonopy, phonon spectrum and thermal properties from given force constants (15 atoms): 34 s on 1 vCPU (Intel Xeon).", "phonopy, phonon density of states from given force constants (15 atoms): 12 s on 1 vCPU (Intel Xeon).", "phonopy, phonon dispersion from given force constants (15 atoms): 1 s on 1 vCPU (Intel Xeon).", "Together these used 9.3 vCPU-hours."]}}